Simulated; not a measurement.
{"formula": "MgIrCl6", "space_group": "C2", "property": "magnetic ground state among collinear orders", "method": {"name": "r²SCAN+rVV10", "program": "The DFT code, and the DFT code for spin–orbit coupling, in r²SCAN's locally collinear form", "known_error": "On oxides and halides that come out as metals without a U in our tests, it told rightly whether a magnet has a net moment or is an antiferromagnet in 25 of 44, and gave moments to 32 of 38 that have no magnetic order. Its competing phases and elements may have used any of our builds. Put on one zero, their energies agreed within 0.13 meV per atom in nine of ten, but about one magnetic run in fifty ended in another state."}, "notes": ["The moments are spins alone, and a site's is that within a sphere whose radius is about 0.4 of its atom's shortest bond. That holds only a third to three quarters of a 4d or 5d ion's spin.", "A label such as Cl1 counts that element's sites, in the structure's order.", "The values with spin–orbit coupling rest on a further run, with no atom moved and the spins started along c. All the others leave it out.", "The ground state's two gaps alone don't show whether spin–orbit coupling has inverted the bands.", "Without a U, r²SCAN+rVV10 can turn an insulating oxide or halide with moments into a metal.", "The magnetic orders were compared without spin–orbit coupling, which is strong on Ir, and can change which is lowest.", "r²SCAN+rVV10 can give a metal moments that are too large, or that the real one lacks, and can choose the wrong order."], "caution": "Some of these results are doubtful; see the notes after them.", "structure": {"cell": {"a": 6.1, "b": 10.584, "c": 6.014, "beta": 109.66}, "sites": [["Mg", "2a", 0, 0, 0], ["Ir", "2a", 0, 0.3318, 0], ["Cl", "4c", 0.2288, 0.1751, 0.2405], ["Cl", "4c", 0.2341, 0.3345, 0.7653], ["Cl", "4c", 0.2383, 0.4862, 0.2385]], "relaxed_in": "r²SCAN+rVV10", "starting_structure": "a guess, made by putting other elements into another crystal's structure, and relaxing or resizing it with learned potentials"}, "values": {"magnetic_order": "ferromagnetic", "kind_of_order_is_decided_in_this_method": false, "net_moment_μB_per_formula_unit": 1.0, "magnetisation_T": 0.064, "site_moments_μB": {"Ir": 0.47, "Cl1": 0.05, "Cl2": 0.07, "Cl3": 0.05}, "spin_polarisation_at_fermi_level_percent": -99, "whole_band_gap_of_the_insulating_spin_eV": 2.61, "with_spin_orbit": {"sizes_of_spin_moments_μB": {"Ir": 0.11}, "net_spin_moment_μB_per_formula_unit": 0.22}, "without_it_on_the_same_k_points": {"sizes_of_spin_moments_μB": {"Ir": 0.48}, "net_spin_moment_μB_per_formula_unit": 1.0}, "list_of_orders": [{"order": "parallel spins", "energy_meV_per_magnetic_atom": 0}, {"order": "spins opposed in none of the Ir–Ir pairs at 6.01 Å, 1/3 at 6.11 Å and half at 6.98 Å", "energy_meV_per_magnetic_atom": 11.6}, {"order": "spins opposed in all of the Ir–Ir pairs at 6.01 Å, none at 6.11 Å and all at 6.98 Å", "energy_meV_per_magnetic_atom": 14.8}, {"order": "spins opposed in none of the Ir–Ir pairs at 6.01 Å, 2/3 at 6.11 Å and all at 6.98 Å", "energy_meV_per_magnetic_atom": 17.9}]}, "ground_state": {"method": "r²SCAN+rVV10", "program": "The DFT code, and the DFT code for spin–orbit coupling, in r²SCAN's locally collinear form", "energy_above_hull_meV_per_atom": 0}, "notes_on_the_results": {"notes": ["By their coarse meshes of k-points, the list's energies can be several meV off.", "The polarisation is averaged over about 0.1 eV, and is negative since it favours the minority spin.", "The magnetic order is undecided, since the lowest states are too close to rank with confidence. One of them has opposed spins and no net moment, and the values are for another.", "This is the lowest state found from eight collinear starts. The list's distances and energies, per Ir, are from rougher runs with fewer k-points, on the structure relaxed from parallel spins. With the two compared states relaxed and with the full k-points, the best other state (spins opposed in none of the pairs at 6.01 Å, 2/3 at 6.11 Å and all at 6.98 Å) lies 0.9 meV per Ir higher. The list leaves out further states, from +22 up.", "It is a half-metal, with its gap in the majority spin.", "The run with the coupling has a gap of 0.25 eV, and the ground state has none without it, where one under 0.05 eV counts as none. The spins' common axis was held where it started, and another may be lower in energy.", "With spin–orbit coupling, Ir's spin density can point many ways within each atom, and r²SCAN has no unique form for that. The run with it takes the locally collinear form, which follows the spin's direction at each point. The gap and Ir's spin can depend strongly on that choice, and on the code. The projected form, which is the DFT code's default and takes only the spin along one axis, tends to give narrower gaps, and the multicollinear form wider ones. None is known to be the most accurate.", "The integral of the spin density's size, whatever its direction, is 1.04 μB per formula unit with the coupling and 1.05 without it."]}}